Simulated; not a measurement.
{"formula": "Ge3O4", "space_group": "P4_2/mbc", "property": "effective masses", "method": {"name": "r²SCAN without spin–orbit coupling or phonons, as the bare bands' conductivity masses, averaged over each edge's carriers at 300 K", "program": "The DFT code and BoltzTraP2 26.3.1", "known_error": "In our tests against HSE06 with spin–orbit coupling, r²SCAN's mean masses were 8% off for the electrons of 12 semiconductors and 13% off for the holes of nine, which were mostly too light."}, "notes": ["A carrier's mass is the harmonic mean over directions.", "The distance to the next band is the least at one k-point, among the states within 0.1 eV of the edge.", "The remaining notes are on the crystal's structure and ground state.", "The gap in r²SCAN is typically 20 to 30% too narrow, by our tests."], "caution": "The crystal's structure or ground state is in some doubt; see the notes after the results.", "values": {"electron_mass_mₑ": 0.39, "electron_masses_by_direction_mₑ": {"in the ab plane": 0.39, "along c": 0.4}, "electron_density_of_states_mass_mₑ": 0.38, "effective_density_of_conduction_states_at_300_K_per_cm3": 5.9e+18, "conduction_bottom_at": "Γ", "distance_to_the_next_conduction_band_eV": 0.15, "hole_mass_mₑ": 2.1, "hole_masses_by_direction_mₑ": {"in the ab plane": 2.6, "along c": 1.6}, "hole_density_of_states_mass_mₑ": 5.4, "effective_density_of_valence_states_at_300_K_per_cm3": 3.1e+20, "valence_top_at": "M", "distance_to_the_next_valence_band_eV": 0.0}, "structure": {"cell": {"a": 8.042, "c": 5.641}, "sites": [["Ge", "4d", 0, 0.5, 0.25], ["Ge", "8h", 0.1479, 0.1674, 0], ["O", "8g", 0.3318, 0.8318, 0.25], ["O", "8h", 0.1023, 0.6203, 0]], "relaxed_in": "r²SCAN", "starting_structure": "a guess, made by putting other elements into another crystal's structure, and relaxing or resizing it with learned potentials"}, "ground_state": {"method": "r²SCAN", "program": "dft", "energy_above_hull_meV_per_atom": 100, "magnetic_order": "none"}, "notes_on_the_results": {"notes": ["Two bands meet at the valence top.", "The remaining notes are on the crystal's structure and ground state.", "Learned potentials relaxed some other structures of this formula and put them higher, and DFT didn't calculate them, so one may still be lower."]}, "run_times": {"this_property": ["r²SCAN single point with band energies, 6 runs (28 atoms, 24 k-points): from 8 s (bands at 26 k-points) to 33 s (bands at 320 k-points) on 16 vCPUs (AMD EPYC), summing to 2.5 min.", "r²SCAN single point with band energies (28 atoms, 24 k-points, bands at 1 k-point): 9 s on 4 vCPUs (AMD EPYC).", "BoltzTraP2, band interpolation and Boltzmann transport (28 atoms, 4 bands, 598 irreducible k-points): 8 s on 4 vCPUs (Intel Xeon).", "Together these used 41 vCPU-minutes."]}}